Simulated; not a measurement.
{"formula": "Ta5Si3B", "space_group": "P6_3/mcm", "property": "orbital make-up of the electronic states", "method": {"name": "r²SCAN, with Löwdin's projections of the states", "program": "our DFT code", "known_error": "In our tests on 61 crystals, our DFT code and VASP agreed within 0.05 eV on a centre and 1 point on a share nine times in ten, but another choice of orbitals often changes a share by 10 to 60% of itself, and typically moves a centre by 0.1 eV, or by 0.3 for an early metal's d and 0.7 for a metal's p."}, "notes": ["Our DFT code projects the states on free atoms' orbitals, made orthogonal by Löwdin's method, and our own script averages over energy, so counts and shares are approximate.", "A shell's centre is the mean energy of the middle 80% of its filled states, over all its element's atoms, and its marks are the means around their 10% and 90% points. Its count includes its share of the bonds, so a formally empty shell has one too.", "Energies are from the Fermi level, and states are counted down to −17 eV. A shell may have gaps between its marks, so its centre is a mean and needn't be a level. Weight in a distant band can pull a mark far out, and the centre too.", "Densities of states are of both spins, and are converged to about 5%, except beside narrow peaks and in dips. Those at the Fermi level are averaged over about 0.1 eV, so beside a steep edge they take in its tail.", "The rest of the states lies in shells that aren't named, such as most elements' outer s, or in no orbital, as between the atoms. Most metals' empty p shells aren't projected on, so their neighbours' counts and shares take in part of that weight.", "These states are calculated without spin–orbit coupling, which would split Ta 5d."], "structure": {"cell": {"a": 7.581, "c": 5.256}, "sites": [["Ta", "4d", "1/3", "2/3", 0], ["Ta", "6g", 0.2474, 0, 0.25], ["Si", "6g", 0.5971, 0, 0.25], ["B", "2b", 0, 0, 0]], "relaxed_in": "r²SCAN", "starting_structure": "a guess, made by putting other elements into another crystal's structure, and relaxing or resizing it with learned potentials"}, "values": {"filled_shells": {"Ta 5d": {"electrons_per_atom": 4.2, "centre_eV": -3.34, "lower_mark_eV": -7.4, "upper_mark_eV": -0.9}, "Si 3p": {"electrons_per_atom": 2.9, "centre_eV": -4.33, "lower_mark_eV": -7.4, "upper_mark_eV": -2.2}, "B 2p": {"electrons_per_atom": 2.5, "centre_eV": -4.04, "lower_mark_eV": -7.5, "upper_mark_eV": -1.7}}, "states_at_the_fermi_level_per_eV_per_atom": 0.39, "mean_states_per_eV_per_atom_in_ranges_from_the_fermi_level": {"−1.5 to 0 eV": 0.3, "−0.3 to 0 eV": 0.39, "0 to 0.3 eV": 0.33, "0 to 1.5 eV": 0.51}, "shares_at_the_fermi_level_percent": {"Ta 5d": 81, "Si 3p": 8, "B 2p": 4, "the rest": 8}, "states_at_the_fermi_level_per_eV_per_atom_of_its_element": {"Ta 5d": 0.57, "Si 3p": 0.095, "B 2p": 0.13}}, "ground_state": {"method": "r²SCAN", "program": "our DFT code", "energy_above_hull_meV_per_atom": 10, "magnetic_order": "none"}, "notes_on_the_results": {"notes": ["Within 1.5 eV of the Fermi level the density of states, per eV and atom and averaged over about 0.1 eV, is highest (0.72) at +0.95 eV. Within 1.5 eV of the Fermi level it is lowest (0.21) at −1.15 eV."]}, "run_times": {"this_property": ["Our DFT code, r²SCAN single point with density of states (18 atoms, 252 k-points, 1,300-point k-mesh for the density of states): 21 s on 16 vCPUs (AMD EPYC)."]}}